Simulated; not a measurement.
{"material": "P4₁2₁2 MgAs₄(100) on F-43m SiGe(110)", "family": "junctions of semiconductors and insulators", "design": {"substrate": "SiGe", "film": "MgAs4", "fit": 1}, "method": "One abrupt interface between two stoichiometric slabs in vacuum, at 0 K, with the film strained to the substrate. Indices are on the axes of each space group's standard setting. Each crystal was relaxed beforehand in r²SCAN+rVV10 in VASP. The learned potential PET-MAD ranked its faces and endings, and with D3 chose the arrangement, and but for magnetic metals and some other magnets set the film's thinning and inner displacements and each slab's far face, which DFT holds as they are. r²SCAN+rVV10 in our DFT code (PAW, 480 eV, dipole correction) relaxed up to 6 Å on each side of the interface, and the same atoms of each slab alone, for up to three pairs of endings. The values are those of the pair with the highest work of separation less the cost of its two cuts, which is the potential's less what the bare slabs gain in DFT. Band edges are those of the unstrained bulk crystals in HSE06, plus any spin–orbit shift from r²SCAN in VASP, lined up by the atoms' potentials in each slab's middle, and followed to the interface along any field there.", "check_against_measurements": {"summary": "The valence offsets were compared with published measurements on 103 pairs, whatever face was measured, and the conduction offsets on 40, many of them derived from measured gaps. They were 0.91 and 0.93 eV off (root mean square). Half of the valence offsets were within 0.38 eV, but 19 missed by over 1 eV, and the worst by 3.9 eV. Sorted afterwards, those with a face that is said to be made neutral by a partly filled plane, or with a warning of a field, did no better than predicting no change, and those with a gap of over 6 eV were about 1.2 eV off. The work and the dipole are unchecked. About a fifth of the library was added after this comparison: most of its magnets, ordered alloys and semimetals, every crystal of over 24 atoms, and those with Pr, Nd or a noble gas.", "properties": {"valence offset": {"bar": "missed, with a mean error in a change of 0.92 eV, against a bar of 0.35 and 1.76 for predicting no change", "least_change_taken_as_resolved": "0.95 eV"}, "conduction offset": {"bar": "missed, with a mean error in a change of 0.70 eV, against a bar of 0.35 and 1.42 for predicting no change", "least_change_taken_as_resolved": "0.95 eV"}}}, "known_limit": "Our DFT code often warns that a k-mesh, which is shifted off Γ, lacks the crystal's symmetry. For 107 bulk crystals with that warning, the HSE06 gaps were within 0.1 eV of VASP's. Its effect on the slabs is untested.", "warnings": ["Nothing tests how far the two crystals would react in time, or whether this interface could be grown. Other faces, endings or oxygen contents can give very different values."], "caution": "Some of these results are doubtful; see the notes after them.", "substrate": {"formula": "SiGe", "space_group": "F-43m", "lattice_lengths_A": [5.53, 5.53, 5.53], "face": "(110)", "cells_in_the_ending": 1, "outer_planes_before_relaxing": "SiGe, SiGe at 2.0 Å", "on_the_relaxed_bare_face": "each element's outermost atom lies at a depth of 0.0 Å for Ge and 0.8 Å for Si", "hse06_gap_eV": 1.01, "r2scan_rvv10_gap_without_spin_orbit_coupling_eV": 0.72, "spin_orbit_coupling_included": true, "bare_ionisation_energy_eV": 5.17, "bare_electron_affinity_eV": 4.16}, "film": {"formula": "MgAs4", "space_group": "P4_12_12", "lattice_lengths_A": [5.401, 5.401, 15.846], "face": "(100)", "cells_in_the_ending": 1, "outer_planes_before_relaxing": "Mg, As at 0.9 Å, As₂ at 1.5 Å, As at 2.0 Å (the cut goes through a plane of As₃, and leaves it partly filled, with As)", "on_the_relaxed_bare_face": "each element's outermost atom lies at a depth of 0.0 Å for As and 0.2 Å for Mg", "note": "The lattice lengths are the unstrained crystal's, and the bare levels the strained film's.", "hse06_gap_eV": 1.4, "r2scan_rvv10_gap_without_spin_orbit_coupling_eV": 1.08, "spin_orbit_coupling_included": true, "bare_ionisation_energy_eV": 4.87, "bare_electron_affinity_eV": 3.47}, "fit": "1 cell of MgAs₄(100) on 4 of SiGe(110), with [010] along [001], in 86.5 Å² and 194 atoms; the film is strained by +2.4% and −1.3% in the plane and −0.6% along its normal", "values": {"valence_offset_eV": -0.61, "conduction_offset_eV": -0.21, "work_of_separation_J_per_m2": 1.13, "shortest_distance_across_A": 2.34, "interface_dipole_eV": -0.91, "alignment": "staggered (type II), with the lower conduction edge in MgAs₄ and the higher valence edge in SiGe"}, "standard_errors": {}, "definitions": {"valence_offset_eV": "The film's valence edge less the substrate's.", "conduction_offset_eV": "The film's conduction edge less the substrate's.", "work_of_separation_J_per_m2": "The energy to part the interface into two relaxed slabs, with the film still strained.", "shortest_distance_across_A": "The shortest distance between an atom of the substrate and one of the film.", "interface_dipole_eV": "How far joining raises the film's levels against the substrate's, from where a common vacuum level puts them."}, "search": ["the learned potential PET-MAD, with D3's dispersion, relaxed 32 placings of 2 pairs of endings, and has a work of separation of 1.10 J/m² for this one", "SiGe ends, before relaxing and in one cell of its face, in SiGe, SiGe at 2.0 Å", "MgAs₄ ends, before relaxing and in one cell of its face, in Mg, As at 0.9 Å, As₂ at 1.5 Å, As at 2.0 Å (the cut goes through a plane of As₃, and leaves it partly filled, with As)", "the far face of SiGe, away from the interface, is capped with hydrogen, which the count of atoms includes", "MgAs₄ is chiral, and the search may have laid it in either hand"], "other_endings": ["in the same DFT with MgAs₄ ending in Mg, As at 1.1 Å, As at 1.5 Å, As at 2.0 Å (the cut goes through a plane of As₂, and leaves it partly filled, with As), which ranks 0.36 J/m² behind: valence offset −0.47 eV, conduction offset −0.08 eV, dipole −0.47 eV and work of separation 0.72 J/m², with a bare ionisation energy of 5.16 eV for MgAs₄ and As–Si nearest across (its joined cell's furthest atom, of Mg, moved 0.91 Å; less sure, for a field in a slab, next to no gap in the joined cell and states deep in a bare slab's gap)"], "bonding": "shortest distance across 2.34 Å (As–Si, the film's atom first); contacts within 1.17 times their covalent radii and 0.7 Å of both atoms' shortest: As–Si 2.3 per nm² at 2.34–2.43 Å, Mg–Ge 2.3 per nm² at 2.52–2.89 Å, As–Ge 1.2 per nm² at 2.59 Å", "structure": {"cell_A": [[0.0, 5.53, 0.0], [-15.643, 0.0, 0.0], [0.0, 0.0, 64.0]], "symbols": "Ge Si Ge Si Ge Si Ge Si Ge Si Ge Si Ge Si Ge Si Ge Si Ge Si Ge Si Ge Si H H Ge Si Ge Si Ge Si Ge Si Ge Si Ge Si Ge Si Ge Si Ge Si Ge Si Ge Si Ge Si H H Ge Si Ge Si Ge Si Ge Si Ge Si Ge Si Ge Si Ge Si Ge Si Ge Si Ge Si Ge Si H H Ge Si Ge Si Ge Si Ge Si Ge Si Ge Si Ge Si Ge Si Ge Si Ge Si Ge Si Ge Si H H Mg As As As As Mg As As As As As As As As Mg Mg As As As As As As As As Mg Mg As As As As As As As As Mg Mg As As As As As As As As Mg Mg As As As As As As As As Mg Mg As As As As As As As As Mg Mg As As As As As As As As Mg Mg As As As As As As As As Mg As As As As Mg", "substrate_atoms": 104, "positions_from_the_learned_potential_A": [[-9.77, 2.75, 8.97], [-7.81, 1.4, 8.95], [-11.72, 0.0, 10.89], [-9.77, 4.15, 10.89], [-9.77, 2.77, 12.84], [-11.73, 1.38, 12.84], [-11.73, 0.0, 14.8], [-9.78, 4.15, 14.8], [-9.78, 2.77, 16.75], [-11.73, 1.38, 16.75], [-11.73, 5.53, 18.71], [-9.78, 4.15, 18.71], [-9.78, 2.77, 20.66], [-11.73, 1.38, 20.66], [-11.73, 0.0, 22.62], [-9.78, 4.15, 22.62], [-9.78, 2.77, 24.57], [-11.73, 1.38, 24.57], [-11.7, 0.02, 26.56], [-9.77, 4.13, 26.54], [-9.74, 2.76, 28.52], [-11.69, 1.37, 28.57], [-11.68, 0.2, 30.7], [-9.71, 4.53, 30.14], [-9.77, 3.64, 7.71], [-7.81, 0.52, 7.74], [-5.86, 2.75, 8.97], [-3.9, 1.4, 8.95], [-7.81, 0.0, 10.89], [-5.86, 4.15, 10.89], [-5.86, 2.77, 12.84], [-7.82, 1.38, 12.84], [-7.82, 0.0, 14.8], [-5.87, 4.15, 14.8], [-5.87, 2.77, 16.75], [-7.82, 1.38, 16.75], [-7.82, 5.53, 18.71], [-5.87, 4.15, 18.71], [-5.87, 2.77, 20.66], [-7.82, 1.38, 20.66], [-7.82, 0.0, 22.62], [-5.87, 4.15, 22.62], [-5.87, 2.77, 24.57], [-7.82, 1.38, 24.57], [-7.84, 0.01, 26.55], [-5.9, 4.13, 26.54], [-5.96, 2.71, 28.48], [-7.87, 1.23, 28.63], [-7.78, 0.15, 30.9], [-6.0, 4.15, 30.37], [-5.86, 3.64, 7.71], [-3.9, 0.52, 7.74], [-1.95, 2.75, 8.97], [-15.64, 1.4, 8.95], [-3.9, 0.0, 10.89], [-1.95, 4.15, 10.89], [-1.95, 2.77, 12.84], [-3.91, 1.38, 12.84], [-3.91, 0.0, 14.8], [-1.96, 4.15, 14.8], [-1.96, 2.77, 16.75], [-3.91, 1.38, 16.75], [-3.91, 5.53, 18.71], [-1.96, 4.15, 18.71], [-1.96, 2.77, 20.66], [-3.91, 1.38, 20.66], [-3.91, 0.0, 22.62], [-1.96, 4.15, 22.62], [-1.96, 2.77, 24.57], [-3.91, 1.38, 24.57], [-3.94, 5.52, 26.53], [-1.97, 4.15, 26.52], [-1.99, 2.75, 28.47], [-3.97, 1.38, 28.48], [-4.06, 0.01, 30.45], [-1.99, 4.34, 30.27], [-1.95, 3.64, 7.71], [-15.63, 0.52, 7.74], [-13.68, 2.75, 8.97], [-11.72, 1.4, 8.95], [-15.64, 0.0, 10.89], [-13.68, 4.15, 10.89], [-13.68, 2.77, 12.84], [-15.64, 1.38, 12.84], [0.0, 0.0, 14.8], [-13.69, 4.15, 14.8], [-13.69, 2.77, 16.75], [0.0, 1.38, 16.75], [0.0, 5.53, 18.71], [-13.69, 4.15, 18.71], [-13.69, 2.77, 20.66], [0.0, 1.38, 20.66], [0.0, 0.0, 22.62], [-13.69, 4.15, 22.62], [-13.69, 2.77, 24.57], [0.0, 1.38, 24.57], [-15.63, 5.53, 26.48], [-13.66, 4.16, 26.54], [-13.62, 2.77, 28.5], [-15.6, 1.43, 28.38], [-15.57, 5.52, 30.23], [-13.56, 4.23, 30.43], [-13.68, 3.64, 7.71], [-11.72, 0.52, 7.74], [-4.17, 4.72, 56.06], [-1.98, 0.69, 56.29], [-15.46, 3.37, 55.02], [-6.36, 0.36, 55.54], [-3.31, 2.37, 55.11], [-7.66, 4.18, 53.99], [-0.84, 5.47, 54.27], [-13.49, 2.82, 53.89], [-4.86, 1.02, 53.74], [-9.74, 2.44, 53.58], [-1.96, 3.44, 53.35], [-12.37, 4.82, 53.08], [-5.72, 3.03, 52.66], [-8.55, 0.7, 52.39], [-15.53, 1.86, 52.29], [-3.88, 4.7, 51.67], [-10.93, 3.37, 51.68], [-13.64, 0.28, 51.26], [-7.06, 2.01, 50.94], [-1.9, 0.79, 50.81], [-9.74, 5.17, 50.56], [-14.89, 3.96, 50.35], [-5.85, 0.11, 50.14], [-3.14, 2.59, 49.75], [-11.7, 1.29, 49.63], [-7.78, 4.06, 49.05], [-0.7, 5.36, 48.94], [-13.66, 2.87, 48.55], [-4.6, 1.18, 48.35], [-9.74, 2.41, 48.13], [-1.92, 3.54, 47.88], [-12.42, 4.75, 47.67], [-5.82, 3.06, 47.45], [-8.53, 0.59, 47.07], [-15.61, 1.88, 46.95], [-3.89, 4.65, 46.37], [-10.96, 3.35, 46.25], [-13.65, 0.3, 45.87], [-7.06, 1.99, 45.66], [-1.93, 0.77, 45.45], [-9.74, 5.17, 45.19], [-14.89, 3.96, 44.98], [-5.85, 0.11, 44.77], [-3.14, 2.59, 44.38], [-11.7, 1.29, 44.26], [-7.78, 4.06, 43.68], [-0.7, 5.36, 43.57], [-13.66, 2.87, 43.19], [-4.6, 1.18, 42.98], [-9.74, 2.41, 42.76], [-1.92, 3.54, 42.51], [-12.42, 4.75, 42.3], [-5.82, 3.06, 42.08], [-8.53, 0.59, 41.7], [-15.61, 1.88, 41.58], [-3.89, 4.65, 41.0], [-10.96, 3.35, 40.88], [-13.65, 0.3, 40.5], [-7.06, 1.99, 40.29], [-1.93, 0.77, 40.08], [-9.74, 5.17, 39.83], [-14.89, 3.96, 39.61], [-5.85, 0.11, 39.4], [-3.14, 2.59, 39.02], [-11.7, 1.29, 38.89], [-7.78, 4.06, 38.31], [-0.7, 5.36, 38.2], [-13.66, 2.87, 37.82], [-4.6, 1.18, 37.61], [-9.73, 2.35, 37.34], [-1.95, 3.56, 37.14], [-12.31, 4.71, 37.01], [-5.92, 2.98, 36.68], [-8.55, 0.49, 36.26], [-15.62, 1.88, 36.34], [-4.1, 4.62, 35.67], [-10.94, 3.31, 35.47], [-13.57, 0.38, 35.3], [-7.15, 1.93, 34.84], [-2.12, 0.72, 35.06], [-9.63, 5.02, 34.34], [-14.61, 3.9, 34.48], [-5.92, 0.08, 33.85], [-3.28, 2.51, 33.8], [-11.67, 1.02, 33.47], [-0.69, 5.23, 33.42], [-13.21, 3.14, 32.57], [-4.9, 1.58, 32.23], [-1.56, 3.26, 32.29], [-15.18, 1.63, 32.09]], "relaxed_positions_A": [[-9.77, 2.75, 8.97], [-7.81, 1.4, 8.95], [-11.72, 0.0, 10.89], [-9.77, 4.15, 10.89], [-9.77, 2.77, 12.84], [-11.73, 1.38, 12.84], [-11.73, 0.0, 14.8], [-9.78, 4.15, 14.8], [-9.78, 2.77, 16.75], [-11.73, 1.38, 16.75], [-11.73, 5.53, 18.71], [-9.78, 4.15, 18.71], [-9.78, 2.77, 20.66], [-11.73, 1.38, 20.66], [-11.73, 0.0, 22.62], [-9.78, 4.15, 22.62], [-9.78, 2.77, 24.57], [-11.73, 1.38, 24.57], [-11.68, 0.05, 26.57], [-9.75, 4.14, 26.52], [-9.71, 2.86, 28.56], [-11.68, 1.48, 28.54], [-11.58, 0.31, 30.63], [-9.45, 4.82, 30.01], [-9.77, 3.64, 7.71], [-7.81, 0.52, 7.74], [-5.86, 2.75, 8.97], [-3.9, 1.4, 8.95], [-7.81, 0.0, 10.89], [-5.86, 4.15, 10.89], [-5.86, 2.77, 12.84], [-7.82, 1.38, 12.84], [-7.82, 0.0, 14.8], [-5.87, 4.15, 14.8], [-5.87, 2.77, 16.75], [-7.82, 1.38, 16.75], [-7.82, 5.53, 18.71], [-5.87, 4.15, 18.71], [-5.87, 2.77, 20.66], [-7.82, 1.38, 20.66], [-7.82, 0.0, 22.62], [-5.87, 4.15, 22.62], [-5.87, 2.77, 24.57], [-7.82, 1.38, 24.57], [-7.84, 0.02, 26.56], [-5.93, 4.1, 26.58], [-6.01, 2.62, 28.55], [-8.01, 1.13, 28.7], [-7.46, -0.04, 31.19], [-5.75, 3.83, 30.63], [-5.86, 3.64, 7.71], [-3.9, 0.52, 7.74], [-1.95, 2.75, 8.97], [-15.64, 1.4, 8.95], [-3.9, 0.0, 10.89], [-1.95, 4.15, 10.89], [-1.95, 2.77, 12.84], [-3.91, 1.38, 12.84], [-3.91, 0.0, 14.8], [-1.96, 4.15, 14.8], [-1.96, 2.77, 16.75], [-3.91, 1.38, 16.75], [-3.91, 5.53, 18.71], [-1.96, 4.15, 18.71], [-1.96, 2.77, 20.66], [-3.91, 1.38, 20.66], [-3.91, 0.0, 22.62], [-1.96, 4.15, 22.62], [-1.96, 2.77, 24.57], [-3.91, 1.38, 24.57], [-3.95, 5.47, 26.5], [-1.96, 4.14, 26.52], [-2.01, 2.72, 28.46], [-4.0, 1.34, 28.43], [-3.97, -0.08, 30.37], [-1.86, 4.33, 30.24], [-1.95, 3.64, 7.71], [-15.63, 0.52, 7.74], [-13.68, 2.75, 8.97], [-11.72, 1.4, 8.95], [-15.64, 0.0, 10.89], [-13.68, 4.15, 10.89], [-13.68, 2.77, 12.84], [-15.64, 1.38, 12.84], [0.0, 0.0, 14.8], [-13.69, 4.15, 14.8], [-13.69, 2.77, 16.75], [0.0, 1.38, 16.75], [0.0, 5.53, 18.71], [-13.69, 4.15, 18.71], [-13.69, 2.77, 20.66], [0.0, 1.38, 20.66], [0.0, 0.0, 22.62], [-13.69, 4.15, 22.62], [-13.69, 2.77, 24.57], [0.0, 1.38, 24.57], [-15.64, 5.54, 26.48], [-13.64, 4.2, 26.52], [-13.63, 2.82, 28.47], [-15.59, 1.45, 28.37], [-15.48, 5.56, 30.23], [-13.45, 4.29, 30.38], [-13.68, 3.64, 7.71], [-11.72, 0.52, 7.74], [-4.22, 4.84, 56.04], [-2.03, 0.8, 56.26], [-15.51, 3.48, 55.0], [-6.41, 0.47, 55.52], [-3.36, 2.48, 55.09], [-7.71, 4.3, 53.97], [-0.89, 5.58, 54.25], [-13.54, 2.93, 53.87], [-4.91, 1.13, 53.72], [-9.79, 2.56, 53.56], [-2.01, 3.55, 53.32], [-12.42, 4.93, 53.06], [-5.77, 3.14, 52.64], [-8.6, 0.81, 52.37], [-15.58, 1.97, 52.27], [-3.93, 4.82, 51.65], [-10.98, 3.48, 51.66], [-13.69, 0.39, 51.24], [-7.11, 2.12, 50.92], [-1.95, 0.9, 50.79], [-9.79, 5.28, 50.54], [-14.94, 4.07, 50.33], [-5.9, 0.22, 50.12], [-3.19, 2.7, 49.73], [-11.75, 1.4, 49.61], [-7.83, 4.17, 49.03], [-0.75, 5.47, 48.92], [-13.71, 2.98, 48.53], [-4.65, 1.29, 48.33], [-9.79, 2.52, 48.11], [-1.97, 3.65, 47.86], [-12.47, 4.86, 47.65], [-5.87, 3.18, 47.43], [-8.58, 0.7, 47.05], [-15.66, 1.99, 46.93], [-3.94, 4.76, 46.35], [-11.01, 3.46, 46.23], [-13.7, 0.42, 45.85], [-7.11, 2.1, 45.64], [-1.98, 0.88, 45.43], [-9.79, 5.28, 45.17], [-14.94, 4.07, 44.96], [-5.9, 0.22, 44.75], [-3.19, 2.7, 44.36], [-11.75, 1.4, 44.24], [-7.83, 4.17, 43.66], [-0.75, 5.47, 43.55], [-13.71, 2.98, 43.16], [-4.65, 1.29, 42.96], [-9.79, 2.52, 42.74], [-1.97, 3.65, 42.49], [-12.47, 4.86, 42.28], [-5.87, 3.18, 42.06], [-8.58, 0.7, 41.68], [-15.66, 1.99, 41.56], [-3.94, 4.76, 40.98], [-11.01, 3.46, 40.86], [-13.7, 0.42, 40.48], [-7.11, 2.1, 40.27], [-1.98, 0.88, 40.06], [-9.79, 5.28, 39.81], [-14.94, 4.07, 39.59], [-5.9, 0.22, 39.38], [-3.19, 2.7, 38.99], [-11.75, 1.4, 38.87], [-7.83, 4.17, 38.29], [-0.75, 5.47, 38.18], [-13.71, 2.98, 37.8], [-4.65, 1.29, 37.59], [-9.75, 2.45, 37.32], [-1.99, 3.66, 37.11], [-12.34, 4.82, 37.0], [-5.97, 3.1, 36.62], [-8.57, 0.6, 36.21], [-15.66, 1.97, 36.31], [-4.15, 4.7, 35.61], [-10.98, 3.41, 35.46], [-13.58, 0.51, 35.29], [-7.25, 2.09, 34.77], [-2.21, 0.82, 35.01], [-9.67, 5.12, 34.31], [-14.59, 4.04, 34.47], [-6.04, 0.27, 33.62], [-3.27, 2.64, 33.72], [-11.67, 1.14, 33.41], [-0.72, 5.32, 33.4], [-13.17, 3.26, 32.55], [-4.8, 1.72, 32.04], [-1.46, 3.28, 32.28], [-15.06, 1.65, 32.11]], "largest_force_eV_per_A": 0.091}, "notes_on_the_results": {"warnings": ["Alone, the slab of SiGe has states deep in its gap, as a face that isn't fully reconstructed does. Its bare levels, the dipole and the work may therefore be far from a real surface's, and so may the line-up where the crystals hardly bond.", "MgAs₄'s bare levels, and so the dipole, are those of its partly filled plane, and may be far from a real surface's. So may the line-up, where the crystals hardly bond.", "The joined cell has rearranged, moving an atom of Mg in MgAs₄ by 1.5 Å, and another search could end elsewhere."]}, "run_times": ["structure search with the learned potential PET-MAD and D3 (194 atoms): 578 s on 16 vCPUs (AMD EPYC).", "r²SCAN+rVV10 potentials and edges of a bulk crystal in our DFT code, 2 runs (2 to 20 atoms): 3 to 9 s each on 16 vCPUs (AMD EPYC).", "HSE06 band edges of a bulk crystal in our DFT code, 2 runs (2 to 20 atoms): 4 to 27 s each on 16 vCPUs (AMD EPYC).", "r²SCAN+rVV10 relaxation of a slab in our DFT code, 5 runs (90 to 194 atoms): 152 to 2,793 s each on 16 vCPUs (AMD EPYC).", "r²SCAN+rVV10 single point of a slab in our DFT code, 5 runs (90 to 194 atoms): 106 to 402 s each on 16 vCPUs (AMD EPYC, Intel Xeon)."]}